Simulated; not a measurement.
{"formula": "La2AuIn7", "space_group": "P4mm", "property": "Bader charges", "method": {"name": "r²SCAN, with Bader's analysis of the density", "program": "our DFT code", "known_error": "In our tests on over 100 crystals, our DFT code's and VASP's mean charges of an element differed by 0.01 e in the median, and by about 0.3 e at most, in perchlorates, where our DFT code's match a calculation with all the electrons."}, "notes": ["Sites are numbered by element in the order of the structure's list, and are given only where an element's atoms differ by 0.05 e or more.", "A Bader charge is not an oxidation state: in a salt it's usually smaller, and in an alloy it also counts how the atoms share the space.", "Our own script averages the atoms' charges, and gives any maximum of the density on a bond between two like atoms of a non-metal or metalloid to those atoms.", "Electrons between the atoms, as in an electride, count as an atom's unless the density has a maximum there.", "The values leave out spin–orbit coupling."], "structure": {"cell": {"a": 4.737, "c": 11.881}, "sites": [["La", "1a", 0, 0, 0], ["La", "1b", 0.5, 0.5, 0.49], ["Au", "1a", 0, 0, 0.374], ["In", "1a", 0, 0, 0.5945], ["In", "1b", 0.5, 0.5, 0.109], ["In", "1b", 0.5, 0.5, 0.8804], ["In", "2c", 0.5, 0, 0.2547], ["In", "2c", 0.5, 0, 0.7394]], "relaxed_in": "r²SCAN", "starting_structure": "a guess, made by putting other elements into another crystal's structure, and relaxing or resizing it with learned potentials"}, "values": {"mean_charges_e": {"La": 1.48, "Au": -1.28, "In": -0.24}, "charges_of_unlike_sites_e": {"La1": 1.44, "La2": 1.53, "In1": -0.24, "In2": -0.57, "In3": -0.48, "In4": 0.06, "In5": -0.26}, "mean_basin_volumes_Å3": {"La": 26.9, "Au": 28.5, "In": 26.3}}, "ground_state": {"method": "r²SCAN", "program": "our DFT code", "energy_above_hull_meV_per_atom": 63, "magnetic_order": "none"}, "run_times": {"this_property": ["Our DFT code, r²SCAN single point with Bader charges (10 atoms, 384 k-points): 37 s on 4 vCPUs (AMD EPYC)."]}}